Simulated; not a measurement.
{"formula": "Pa2ZnSi3", "space_group": "P-6m2", "property": "Bader charges", "method": {"name": "r²SCAN, with Bader's analysis of the density", "program": "our DFT code", "known_error": "In our tests on over 100 crystals, our DFT code's and VASP's mean charges of an element differed by 0.01 e in the median, and by about 0.3 e at most, in perchlorates, where our DFT code's match a calculation with all the electrons."}, "notes": ["Sites are numbered by element in the order of the structure's list, and are given only where an element's atoms differ by 0.05 e or more.", "A Bader charge is not an oxidation state: in a salt it's usually smaller, and in an alloy it also counts how the atoms share the space.", "Our own script averages the atoms' charges, and gives any maximum of the density on a bond between two like atoms of a non-metal or metalloid to those atoms.", "Electrons between the atoms, as in an electride, count as an atom's unless the density has a maximum there.", "The values leave out spin–orbit coupling.", "The remaining notes are on the crystal's structure and ground state.", "Few compounds of Pa have been made, so a missing competing phase is likelier than usual.", "DFT can miss strong correlation in the 5f bands of protactinium, so the real states at the Fermi level may be quite different."], "caution": "The crystal's structure or ground state is in some doubt; see the notes after the results.", "structure": {"cell": {"a": 4.056, "c": 7.959}, "sites": [["Pa", "2g", 0, 0, 0.264], ["Zn", "1c", "1/3", "2/3", 0], ["Si", "1d", "1/3", "2/3", 0.5], ["Si", "1e", "2/3", "1/3", 0], ["Si", "1f", "2/3", "1/3", 0.5]], "relaxed_in": "r²SCAN", "starting_structure": "a guess, made by putting other elements into another crystal's structure, and relaxing or resizing it with learned potentials"}, "values": {"mean_charges_e": {"Pa": 1.52, "Zn": -0.54, "Si": -0.84}, "charges_of_unlike_sites_e": {"Si1": -0.82, "Si2": -0.89, "Si3": -0.79}, "mean_basin_volumes_Å3": {"Pa": 21.5, "Zn": 16.1, "Si": 18.1}}, "ground_state": {"method": "r²SCAN", "program": "our DFT code", "energy_above_hull_meV_per_atom": 0, "magnetic_order": "antiferromagnetic", "kind_of_order_is_decided_in_this_method": false}, "notes_on_the_results": {"notes": ["The remaining notes are on the crystal's structure and ground state.", "The magnetic order is undecided, since the lowest states are too close to rank with confidence. DFT often gives a metal weak moments that the real one lacks, so this one's may not be real."]}, "run_times": {"this_property": ["Our DFT code, r²SCAN single point with Bader charges (12 atoms, 576 k-points, spin-polarised): 82 s on 16 vCPUs (Intel Xeon)."]}}